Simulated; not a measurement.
{"material": "amorphous Si₆₁La₂₂Y₁₇ oxynitride with 37% N", "family": "silicate, aluminate and oxynitride glasses", "design": {"Al": 0, "Mg": 0, "Sr": 0, "La": 22, "Y": 17, "Sc": 0, "Ta": 0, "Ti": 0, "nitrogen": 37}, "nominal_atomic_percent": {"Si": 24.18, "La": 8.72, "Y": 6.74, "O": 38.03, "N": 22.34}, "method": "One small cell of this glass, which a learned potential quenched from the melt. r²SCAN in the DFT code relaxed the atoms without spin, in a cell whose volume the potential had set, and HSE06 was run on the result. A gap lies between a cell's highest filled and lowest empty levels at Γ, so tail and defect states count. The formation energy is from the elements' crystals and O₂ and N₂ molecules, with no correction. The quench is many orders of magnitude faster than any real melt's, and the glass has no hydrogen or pores, so a deposited film may be denser or lighter. This composition may crystallise, unmix or lose nitrogen when it is really melted.", "check_against_measurements": "None of these values has been checked against measurements.", "atoms_in_the_cell": {"La": 7, "N": 18, "O": 31, "Si": 20, "Y": 5}, "shows_crystalline_order": false, "formation_energy_ev_per_atom": -2.509, "r2scan_gap_ev": 3.467, "hse06_gap_ev": 4.394, "relaxation": {"converged": true, "steps": 7, "energy_change_ev": -0.109, "largest_force_left_ev_per_angstrom": 0.056}, "structure_from_the_learned_potential": {"cubic_cell_side_angstrom": 10.311, "positions_angstrom": {"La": [[6.061, 4.141, 6.479], [9.792, 2.004, 1.743], [3.169, 7.584, 6.239], [1.613, 4.771, 3.895], [1.359, 9.806, 9.734], [3.132, 0.659, 3.428], [7.825, 5.108, 3.256]], "N": [[5.621, 6.023, 1.928], [0.722, 1.173, 6.112], [1.474, 3.697, 7.847], [0.2, 1.778, 8.795], [10.018, 4.844, 9.428], [7.094, 8.301, 1.038], [2.33, 7.692, 0.4], [1.412, 3.061, 0.552], [3.785, 5.884, 3.601], [2.778, 6.32, 8.349], [7.591, 9.374, 8.769], [3.068, 1.438, 7.712], [6.36, 7.532, 3.877], [3.358, 5.176, 0.618], [4.158, 2.562, 10.245], [3.834, 8.502, 2.836], [8.976, 7.562, 3.04], [7.731, 5.825, 0.147]], "O": [[3.53, 3.559, 2.352], [9.52, 9.222, 6.891], [4.598, 9.484, 7.411], [0.264, 6.526, 5.14], [5.029, 1.303, 2.343], [7.687, 0.77, 6.654], [5.041, 7.058, 9.881], [6.76, 3.446, 4.448], [8.221, 3.1, 0.188], [9.068, 1.715, 4.038], [1.612, 9.789, 1.909], [5.76, 2.167, 8.047], [3.837, 10.29, 0.26], [5.355, 6.542, 6.225], [0.579, 9.073, 4.725], [6.225, 0.821, 0.014], [2.647, 5.144, 5.991], [1.59, 9.126, 7.407], [9.885, 4.701, 2.412], [7.479, 9.961, 3.228], [7.798, 5.939, 5.684], [8.932, 0.243, 0.445], [7.876, 4.179, 8.068], [4.837, 1.303, 5.525], [7.149, 8.524, 6.213], [9.741, 8.23, 10.147], [10.113, 3.688, 5.441], [4.089, 3.99, 7.933], [3.003, 9.915, 5.476], [1.224, 2.313, 3.692], [1.241, 7.307, 2.828]], "Si": [[4.177, 5.114, 2.148], [6.407, 6.72, 0.581], [0.049, 7.682, 3.99], [2.993, 3.513, 0.732], [0.606, 9.738, 6.253], [1.371, 1.969, 7.524], [8.354, 9.086, 10.282], [6.682, 7.161, 5.531], [2.374, 8.313, 1.988], [4.261, 2.45, 8.542], [0.633, 3.397, 9.376], [7.516, 8.432, 2.823], [8.347, 4.51, 9.646], [7.973, 9.546, 7.131], [4.854, 1.197, 0.755], [2.711, 4.838, 7.572], [3.939, 0.406, 6.559], [3.313, 6.556, 9.924], [4.825, 7.177, 3.15], [0.06, 2.172, 4.871]], "Y": [[5.405, 9.247, 9.396], [10.2, 6.392, 0.881], [7.786, 1.544, 8.935], [9.72, 5.207, 6.879], [6.879, 1.216, 4.514]]}}, "structure_relaxed_by_dft": {"cubic_cell_side_angstrom": 10.311, "positions_angstrom": {"La": [[6.075, 4.189, 6.499], [9.785, 1.952, 1.767], [3.163, 7.61, 6.22], [1.594, 4.774, 3.883], [1.289, 9.789, 9.759], [3.168, 0.661, 3.41], [7.827, 5.137, 3.272]], "N": [[5.618, 6.012, 1.927], [0.692, 1.16, 6.127], [1.465, 3.694, 7.854], [0.202, 1.758, 8.806], [10.03, 4.819, 9.439], [7.099, 8.28, 1.029], [2.307, 7.699, 0.41], [1.408, 3.032, 0.582], [3.793, 5.895, 3.629], [2.777, 6.325, 8.357], [7.591, 9.39, 8.765], [3.078, 1.469, 7.676], [6.371, 7.538, 3.866], [3.303, 5.193, 0.653], [4.165, 2.585, 10.234], [3.847, 8.516, 2.812], [8.99, 7.572, 3.016], [7.684, 5.779, 0.091]], "O": [[3.543, 3.552, 2.365], [9.498, 9.18, 6.848], [4.59, 9.504, 7.404], [0.251, 6.508, 5.122], [5.074, 1.339, 2.336], [7.703, 0.779, 6.662], [5.02, 7.05, 9.887], [6.798, 3.455, 4.509], [8.251, 3.066, 0.191], [9.084, 1.721, 4.046], [1.596, 9.78, 1.927], [5.758, 2.202, 8.034], [3.846, 0.002, 0.273], [5.346, 6.577, 6.226], [0.587, 9.06, 4.721], [6.232, 0.811, 10.302], [2.59, 5.184, 6.005], [1.568, 9.13, 7.4], [9.884, 4.716, 2.423], [7.499, 9.976, 3.21], [7.794, 5.979, 5.717], [8.972, 0.182, 0.457], [7.941, 4.115, 8.052], [4.862, 1.277, 5.494], [7.106, 8.577, 6.181], [9.713, 8.174, 10.102], [10.147, 3.686, 5.457], [4.076, 4.018, 7.924], [3.002, 9.932, 5.463], [1.237, 2.314, 3.714], [1.269, 7.287, 2.849]], "Si": [[4.159, 5.122, 2.173], [6.398, 6.697, 0.566], [0.052, 7.68, 3.982], [2.989, 3.504, 0.753], [0.589, 9.729, 6.242], [1.368, 1.953, 7.53], [8.348, 9.055, 10.267], [6.672, 7.188, 5.53], [2.372, 8.317, 1.999], [4.256, 2.481, 8.528], [0.646, 3.364, 9.39], [7.535, 8.45, 2.802], [8.364, 4.474, 9.645], [7.964, 9.553, 7.126], [4.871, 1.21, 0.747], [2.695, 4.849, 7.572], [3.942, 0.419, 6.538], [3.3, 6.565, 9.939], [4.828, 7.186, 3.147], [0.074, 2.168, 4.882]], "Y": [[5.369, 9.249, 9.401], [10.228, 6.38, 0.886], [7.782, 1.54, 8.915], [9.743, 5.197, 6.903], [6.89, 1.22, 4.534]]}}, "run_times": ["a learned potential's quench at 7 K/ps in LAMMPS, 4 melts to a run, 4 runs (399 to 401 atoms): 3,710 to 4,178 s each on 4 vCPUs (AMD EPYC).", "a learned potential's quench of 6 small cells in LAMMPS (81 atoms): 201 s on 4 vCPUs (AMD EPYC).", "r²SCAN relaxation, 6 runs (78 to 83 atoms): 38 to 90 s each on 16 vCPUs (Intel Xeon).", "r²SCAN single point, 6 runs (78 to 83 atoms): 6 to 16 s each on 16 vCPUs (AMD EPYC, Intel Xeon).", "HSE06 single point, 6 runs (78 to 83 atoms): 20 to 38 s each on 16 vCPUs (Intel Xeon)."]}